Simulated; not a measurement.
{"material": "P6₃/mmc WS₂(0001) on P-3m1 SnSe₂(0001)", "family": "junctions of semiconductors and insulators", "design": {"substrate": "SnSe2", "film": "WS2", "fit": 1}, "method": "One abrupt interface between two stoichiometric slabs in vacuum, at 0 K, with the film strained to the substrate. Indices are on the axes of each space group's standard setting. Each crystal was relaxed beforehand in r²SCAN+rVV10 in VASP. The learned potential PET-MAD ranked its faces and endings, and with D3 chose the arrangement, and but for magnetic metals and some other magnets set the film's thinning and inner displacements and each slab's far face, which DFT holds as they are. r²SCAN+rVV10 in our DFT code (PAW, 480 eV, dipole correction) relaxed up to 6 Å on each side of the interface, and the same atoms of each slab alone, for up to three pairs of endings. The values are those of the pair with the highest work of separation less the cost of its two cuts, which is the potential's less what the bare slabs gain in DFT. Band edges are those of the unstrained bulk crystals in HSE06, plus any spin–orbit shift from r²SCAN in VASP, lined up by the atoms' potentials in each slab's middle, and followed to the interface along any field there.", "check_against_measurements": {"summary": "The valence offsets were compared with published measurements on 103 pairs, whatever face was measured, and the conduction offsets on 40, many of them derived from measured gaps. They were 0.91 and 0.93 eV off (root mean square). Half of the valence offsets were within 0.38 eV, but 19 missed by over 1 eV, and the worst by 3.9 eV. Sorted afterwards, those with a face that is said to be made neutral by a partly filled plane, or with a warning of a field, did no better than predicting no change, and those with a gap of over 6 eV were about 1.2 eV off. The work and the dipole are unchecked. About a fifth of the library was added after this comparison: most of its magnets, ordered alloys and semimetals, every crystal of over 24 atoms, and those with Pr, Nd or a noble gas.", "properties": {"valence offset": {"bar": "missed, with a mean error in a change of 0.92 eV, against a bar of 0.35 and 1.76 for predicting no change", "least_change_taken_as_resolved": "0.95 eV"}, "conduction offset": {"bar": "missed, with a mean error in a change of 0.70 eV, against a bar of 0.35 and 1.42 for predicting no change", "least_change_taken_as_resolved": "0.95 eV"}}}, "warnings": ["Nothing tests how far the two crystals would react in time, or whether this interface could be grown. Other faces, endings or oxygen contents can give very different values."], "substrate": {"formula": "SnSe2", "space_group": "P-3m1", "lattice_lengths_A": [3.835, 3.835, 6.22], "face": "(0001)", "cells_in_the_ending": 1, "outer_planes_before_relaxing": "Se, Sn at 1.6 Å", "on_the_relaxed_bare_face": "each element's outermost atom lies at a depth of 0.0 Å for Se and 1.6 Å for Sn", "hse06_gap_eV": 1.27, "r2scan_rvv10_gap_without_spin_orbit_coupling_eV": 0.89, "spin_orbit_coupling_included": true, "bare_ionisation_energy_eV": 6.45, "bare_electron_affinity_eV": 5.18}, "film": {"formula": "WS2", "space_group": "P6_3/mmc", "lattice_lengths_A": [3.167, 3.167, 12.419], "face": "(0001)", "cells_in_the_ending": 1, "outer_planes_before_relaxing": "S, W at 1.6 Å", "on_the_relaxed_bare_face": "each element's outermost atom lies at a depth of 0.0 Å for S and 1.5 Å for W", "note": "The lattice lengths are the unstrained crystal's, and the bare levels the strained film's.", "hse06_gap_eV": 1.5, "r2scan_rvv10_gap_without_spin_orbit_coupling_eV": 1.11, "spin_orbit_coupling_included": true, "bare_ionisation_energy_eV": 5.71, "bare_electron_affinity_eV": 4.2}, "fit": "4 cells of WS₂(0001) on 3 of SnSe₂(0001), with [2-1-10] along [1-100], in 38.2 Å² and 84 atoms; the film is strained by +4.8% and +4.8% in the plane and −1.7% along its normal", "values": {"valence_offset_eV": 0.58, "conduction_offset_eV": 0.82, "work_of_separation_J_per_m2": 0.26, "shortest_distance_across_A": 3.49, "interface_dipole_eV": -0.16, "alignment": "staggered (type II), with the lower conduction edge in SnSe₂ and the higher valence edge in WS₂"}, "standard_errors": {}, "definitions": {"valence_offset_eV": "The film's valence edge less the substrate's.", "conduction_offset_eV": "The film's conduction edge less the substrate's.", "work_of_separation_J_per_m2": "The energy to part the interface into two relaxed slabs, with the film still strained.", "shortest_distance_across_A": "The shortest distance between an atom of the substrate and one of the film.", "interface_dipole_eV": "How far joining raises the film's levels against the substrate's, from where a common vacuum level puts them."}, "search": ["the learned potential PET-MAD, with D3's dispersion, relaxed 32 placings, and has a work of separation of 0.27 J/m² for this one", "SnSe₂ ends, before relaxing and in one cell of its face, in Se, Sn at 1.6 Å", "WS₂ ends, before relaxing and in one cell of its face, in S, W at 1.6 Å"], "other_endings": [], "bonding": "shortest distance across 3.49 Å (S–Se, the film's atom first); contacts within 1.17 times their covalent radii and 0.7 Å of both atoms' shortest: none", "structure": {"cell_A": [[0.0, 6.642, 0.0], [-5.752, -3.321, 0.0], [0.0, 0.0, 60.48]], "symbols": "Se Sn Se Se Sn Se Se Sn Se Se Sn Se Se Sn Se Se Sn Se Se Sn Se Se Sn Se Se Sn Se Se Sn Se Se Sn Se Se Sn Se S W S S W S S W S S W S S W S S W S S W S S W S S W S S W S S W S S W S S W S S W S S W S S W S", "substrate_atoms": 36, "positions_from_the_learned_potential_A": [[-1.91, 1.11, 7.05], [-3.83, 0.0, 8.62], [-3.83, 2.22, 10.19], [-1.92, 1.11, 13.22], [-3.83, -0.0, 14.8], [-3.83, 2.21, 16.37], [-1.92, 1.11, 19.44], [-3.83, -0.0, 21.02], [-3.83, 2.21, 22.59], [-1.92, 1.1, 25.62], [-3.83, -0.0, 27.2], [-3.82, 2.22, 28.76], [-3.83, -2.21, 7.05], [-5.74, 3.32, 8.62], [-5.75, -1.1, 10.19], [-3.83, -2.21, 13.22], [0.0, 0.0, 14.8], [0.0, 2.21, 16.37], [-3.83, -2.21, 19.44], [0.0, 0.0, 21.02], [0.0, 2.21, 22.59], [-3.85, -2.21, 25.62], [-0.0, -0.0, 27.2], [-0.02, 2.23, 28.76], [-5.74, 1.11, 7.05], [-1.91, 3.32, 8.62], [-1.91, 5.54, 10.19], [0.0, 4.43, 13.22], [-1.92, 3.32, 14.8], [-1.92, 5.53, 16.37], [0.0, 4.43, 19.44], [-1.92, 3.32, 21.02], [-1.92, 5.53, 22.59], [-5.75, 1.11, 25.62], [-1.92, 3.32, 27.17], [-1.92, 5.52, 28.77], [-0.9, 5.2, 53.43], [-1.86, 0.22, 51.91], [-0.9, 5.2, 50.39], [-1.86, 0.21, 47.31], [-0.9, 5.19, 45.8], [-1.86, 0.21, 44.28], [-0.9, 5.19, 41.21], [-1.86, 0.21, 39.69], [-0.9, 5.19, 38.17], [-1.85, 0.21, 35.1], [-0.9, 5.19, 33.58], [-1.85, 0.21, 32.06], [-0.9, 1.88, 53.43], [-1.86, 3.54, 51.91], [-0.9, 1.88, 50.39], [-1.86, 3.53, 47.31], [-0.9, 1.87, 45.8], [-1.86, 3.53, 44.28], [-0.9, 1.87, 41.21], [-1.86, 3.53, 39.69], [-0.9, 1.87, 38.17], [-1.85, 3.53, 35.1], [-0.89, 1.87, 33.58], [-1.85, 3.52, 32.05], [-3.78, 3.54, 53.43], [-4.74, -1.44, 51.91], [-3.78, 3.54, 50.39], [-4.73, -1.46, 47.31], [-3.78, 3.53, 45.8], [-4.73, -1.45, 44.28], [-3.78, 3.53, 41.21], [-4.73, -1.45, 39.69], [-3.78, 3.53, 38.17], [-4.72, -1.45, 35.1], [-3.77, 3.52, 33.58], [-4.72, -1.46, 32.06], [-3.78, 0.22, 53.43], [-4.74, 1.88, 51.91], [-3.78, 0.22, 50.39], [-4.73, 1.87, 47.31], [-3.78, 0.21, 45.8], [-4.73, 1.87, 44.28], [-3.78, 0.21, 41.21], [-4.73, 1.87, 39.69], [-3.78, 0.21, 38.17], [-4.73, 1.87, 35.1], [-3.77, 0.21, 33.58], [-4.73, 1.86, 32.06]], "relaxed_positions_A": [[-1.91, 1.11, 7.05], [-3.83, 0.0, 8.62], [-3.83, 2.22, 10.19], [-1.92, 1.11, 13.22], [-3.83, 0.0, 14.8], [-3.83, 2.21, 16.37], [-1.92, 1.11, 19.44], [-3.83, 0.0, 21.02], [-3.83, 2.21, 22.59], [-1.92, 1.1, 25.61], [-3.83, 0.0, 27.18], [-3.82, 2.22, 28.75], [-3.83, -2.21, 7.05], [-5.74, 3.32, 8.62], [-5.75, -1.1, 10.19], [-3.83, -2.21, 13.22], [0.0, 0.0, 14.8], [0.0, 2.21, 16.37], [-3.83, -2.21, 19.44], [0.0, 0.0, 21.02], [0.0, 2.21, 22.59], [-3.84, -2.21, 25.61], [-0.0, 0.0, 27.19], [-0.02, 2.22, 28.75], [-5.74, 1.11, 7.05], [-1.91, 3.32, 8.62], [-1.91, 5.54, 10.19], [0.0, 4.43, 13.22], [-1.92, 3.32, 14.8], [-1.92, 5.53, 16.37], [0.0, 4.43, 19.44], [-1.92, 3.32, 21.02], [-1.92, 5.53, 22.59], [-5.74, 1.11, 25.61], [-1.92, 3.32, 27.16], [-1.92, 5.52, 28.75], [-0.89, 5.2, 53.47], [-1.85, 0.22, 51.95], [-0.89, 5.2, 50.43], [-1.85, 0.2, 47.35], [-0.89, 5.19, 45.84], [-1.85, 0.21, 44.32], [-0.89, 5.19, 41.25], [-1.85, 0.21, 39.73], [-0.89, 5.19, 38.21], [-1.85, 0.21, 35.12], [-0.9, 5.19, 33.6], [-1.85, 0.22, 32.09], [-0.89, 1.88, 53.47], [-1.85, 3.54, 51.95], [-0.89, 1.88, 50.43], [-1.85, 3.53, 47.35], [-0.89, 1.87, 45.84], [-1.85, 3.53, 44.32], [-0.89, 1.87, 41.25], [-1.85, 3.53, 39.73], [-0.89, 1.87, 38.21], [-1.85, 3.53, 35.11], [-0.89, 1.87, 33.6], [-1.85, 3.52, 32.08], [-3.77, 3.54, 53.47], [-4.73, -1.44, 51.95], [-3.77, 3.54, 50.43], [-4.73, -1.46, 47.35], [-3.77, 3.53, 45.84], [-4.73, -1.45, 44.32], [-3.77, 3.53, 41.25], [-4.73, -1.45, 39.73], [-3.77, 3.53, 38.21], [-4.72, -1.46, 35.12], [-3.77, 3.52, 33.6], [-4.72, -1.46, 32.09], [-3.77, 0.22, 53.47], [-4.73, 1.88, 51.95], [-3.77, 0.22, 50.43], [-4.73, 1.86, 47.35], [-3.77, 0.21, 45.84], [-4.73, 1.87, 44.32], [-3.77, 0.21, 41.25], [-4.73, 1.87, 39.73], [-3.77, 0.21, 38.21], [-4.73, 1.86, 35.12], [-3.77, 0.21, 33.6], [-4.74, 1.86, 32.09]], "largest_force_eV_per_A": 0.025}, "notes_on_the_results": {"warnings": ["In the slab of WS₂, the elements' potentials have shifted from the bulk's by amounts that differ by 0.29 eV, and their mean places its edges."]}, "run_times": ["structure search with the learned potential PET-MAD and D3 (84 atoms): 102 s on 16 vCPUs (AMD EPYC).", "r²SCAN+rVV10 potentials and edges of a bulk crystal in our DFT code, 2 runs (3 to 6 atoms): 5 to 7 s each on 16 vCPUs (AMD EPYC, Intel Xeon).", "HSE06 band edges of a bulk crystal in our DFT code, 2 runs (3 to 6 atoms): 6 to 10 s each on 16 vCPUs (AMD EPYC).", "r²SCAN+rVV10 relaxation of a slab in our DFT code, 3 runs (36 to 84 atoms): 20 to 160 s each on 16 vCPUs (AMD EPYC).", "r²SCAN+rVV10 single point of a slab in our DFT code, 3 runs (36 to 84 atoms): 15 to 82 s each on 16 vCPUs (AMD EPYC)."]}